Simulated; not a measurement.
{"material": "Pbcn MgTe₂O₅(001) on R-3m CaCN₂(01-12)", "family": "junctions of semiconductors and insulators", "design": {"substrate": "CaCN2", "film": "MgTe2O5", "fit": 1}, "method": "One abrupt interface between two stoichiometric slabs in vacuum, at 0 K, with the film strained to the substrate. Indices are on the axes of each space group's standard setting. Each crystal was relaxed beforehand in r²SCAN+rVV10 in VASP. The learned potential PET-MAD ranked its faces and endings, and with D3 chose the arrangement, and but for magnetic metals and some other magnets set the film's thinning and inner displacements and each slab's far face, which DFT holds as they are. r²SCAN+rVV10 in our DFT code (PAW, 480 eV, dipole correction) relaxed up to 6 Å on each side of the interface, and the same atoms of each slab alone, for up to three pairs of endings. The values are those of the pair with the highest work of separation less the cost of its two cuts, which is the potential's less what the bare slabs gain in DFT. Band edges are those of the unstrained bulk crystals in HSE06, plus any spin–orbit shift from r²SCAN in VASP, lined up by the atoms' potentials in each slab's middle, and followed to the interface along any field there.", "check_against_measurements": {"summary": "The valence offsets were compared with published measurements on 103 pairs, whatever face was measured, and the conduction offsets on 40, many of them derived from measured gaps. They were 0.91 and 0.93 eV off (root mean square). Half of the valence offsets were within 0.38 eV, but 19 missed by over 1 eV, and the worst by 3.9 eV. Sorted afterwards, those with a face that is said to be made neutral by a partly filled plane, or with a warning of a field, did no better than predicting no change, and those with a gap of over 6 eV were about 1.2 eV off. The work and the dipole are unchecked. About a fifth of the library was added after this comparison: most of its magnets, ordered alloys and semimetals, every crystal of over 24 atoms, and those with Pr, Nd or a noble gas.", "properties": {"valence offset": {"bar": "missed, with a mean error in a change of 0.92 eV, against a bar of 0.35 and 1.76 for predicting no change", "least_change_taken_as_resolved": "0.95 eV"}, "conduction offset": {"bar": "missed, with a mean error in a change of 0.70 eV, against a bar of 0.35 and 1.42 for predicting no change", "least_change_taken_as_resolved": "0.95 eV"}}}, "known_limit": "Our DFT code often warns that a k-mesh, which is shifted off Γ, lacks the crystal's symmetry. For 107 bulk crystals with that warning, the HSE06 gaps were within 0.1 eV of VASP's. Its effect on the slabs is untested.", "warnings": ["Only those faces of MgTe₂O₅ that have small cells were tried, so it may have one of lower energy.", "Nothing tests how far the two crystals would react in time, or whether this interface could be grown. Other faces, endings or oxygen contents can give very different values."], "caution": "Some of these results are doubtful; see the notes after them.", "substrate": {"formula": "CaCN2", "space_group": "R-3m", "lattice_lengths_A": [3.667, 3.667, 14.834], "face": "(01-12)", "cells_in_the_ending": 1, "outer_planes_before_relaxing": "N, CaC at 0.5 Å, N at 1.0 Å, N at 2.9 Å", "on_the_relaxed_bare_face": "each element's outermost atom lies at a depth of 0.0 Å for N, 0.4 Å for C and 0.4 Å for Ca", "hse06_gap_eV": 4.85, "r2scan_rvv10_gap_without_spin_orbit_coupling_eV": 3.92, "spin_orbit_coupling_included": false, "bare_ionisation_energy_eV": 5.4, "bare_electron_affinity_eV": 0.55}, "film": {"formula": "MgTe2O5", "space_group": "Pbcn", "lattice_lengths_A": [7.217, 10.587, 5.939], "face": "(001)", "cells_in_the_ending": 1, "outer_planes_before_relaxing": "Te₂O₂, O₂ at 1.1 Å, Mg₂O₂ at 1.5 Å, O₂ at 1.8 Å (the cut goes through a plane of Te₄O₂, and leaves it partly filled, with Te₂O₂)", "on_the_relaxed_bare_face": "each element's outermost atom lies at a depth of 0.0 Å for Te, 0.5 Å for O and 1.5 Å for Mg", "note": "The lattice lengths are the unstrained crystal's, and the bare levels the strained film's.", "hse06_gap_eV": 3.27, "r2scan_rvv10_gap_without_spin_orbit_coupling_eV": 2.68, "spin_orbit_coupling_included": true, "bare_ionisation_energy_eV": 5.14, "bare_electron_affinity_eV": 1.87}, "fit": "1 cell of MgTe₂O₅(001) on 4 of CaCN₂(01-12), with [100] along [2-1-10], in 78.9 Å² and 224 atoms; the film is strained by +1.6% and +1.6% in the plane and −1.6% along its normal", "values": {"valence_offset_eV": 0.14, "conduction_offset_eV": -1.44, "work_of_separation_J_per_m2": 0.26, "shortest_distance_across_A": 2.62, "interface_dipole_eV": -0.11, "alignment": "between types I and II, as the two valence edges are nearly level"}, "standard_errors": {}, "definitions": {"valence_offset_eV": "The film's valence edge less the substrate's.", "conduction_offset_eV": "The film's conduction edge less the substrate's.", "work_of_separation_J_per_m2": "The energy to part the interface into two relaxed slabs, with the film still strained.", "shortest_distance_across_A": "The shortest distance between an atom of the substrate and one of the film.", "interface_dipole_eV": "How far joining raises the film's levels against the substrate's, from where a common vacuum level puts them."}, "search": ["the learned potential PET-MAD, with D3's dispersion, relaxed 32 placings, and has a work of separation of 0.33 J/m² for this one", "CaCN₂ ends, before relaxing and in one cell of its face, in N, CaC at 0.5 Å, N at 1.0 Å, N at 2.9 Å", "MgTe₂O₅ ends, before relaxing and in one cell of its face, in Te₂O₂, O₂ at 1.1 Å, Mg₂O₂ at 1.5 Å, O₂ at 1.8 Å (the cut goes through a plane of Te₄O₂, and leaves it partly filled, with Te₂O₂)"], "other_endings": [], "bonding": "shortest distance across 2.62 Å (Te–N, the film's atom first); contacts within 1.17 times their covalent radii and 0.7 Å of both atoms' shortest: O–Ca 2.5 per nm² at 2.65 Å, Te–Ca 2.5 per nm² at 3.14 Å", "structure": {"cell_A": [[7.334, 0.0, 0.0], [0.0, 10.758, 0.0], [0.0, 0.0, 53.76]], "symbols": "N Ca C N N Ca C N N Ca C N N Ca C N N Ca C N N Ca C N N Ca C N N Ca C N N Ca C N N Ca C N N Ca C N N Ca C N N Ca C N N Ca C N N Ca C N N Ca C N N Ca C N N Ca C N N Ca C N N Ca C N N Ca C N N Ca C N N Ca C N N Ca C N N Ca C N N Ca C N N Ca C N N Ca C N Te Te O O O O Mg Mg O O O O O O Te Te Te Te O O O O Mg Mg O O O O O O Te Te Te Te O O O O Mg Mg O O O O O O Te Te Te Te O O O O Mg Mg O O O O O O Te Te Te Te O O O O Mg Mg O O O O O O Te Te Te Te O O O O Mg Mg O O O O O O Te Te Te Te O O O O Mg Mg O O O O O O Te Te", "substrate_atoms": 112, "positions_from_the_learned_potential_A": [[1.84, 1.68, 6.54], [0.0, 3.15, 6.98], [1.84, 0.52, 6.9], [1.84, 4.72, 7.29], [7.33, 2.97, 9.38], [1.84, 4.52, 9.8], [0.0, 1.83, 9.84], [3.67, 0.7, 10.3], [1.83, 4.2, 12.26], [0.0, 0.38, 12.75], [1.83, 3.07, 12.75], [1.83, 1.94, 13.23], [0.0, 0.07, 15.18], [1.83, 1.63, 15.67], [0.0, 4.32, 15.67], [3.67, 3.19, 16.15], [1.83, 1.32, 18.1], [0.0, 2.88, 18.58], [1.83, 0.19, 18.58], [1.83, 4.44, 19.07], [7.33, 2.56, 21.07], [1.86, 4.12, 21.52], [7.33, 1.43, 21.57], [3.65, 0.29, 21.84], [1.83, 3.93, 24.05], [0.02, 0.08, 24.6], [1.84, 2.75, 24.45], [1.86, 1.59, 24.81], [1.84, 7.06, 6.54], [0.0, 8.53, 6.98], [1.84, 5.9, 6.9], [1.84, 10.1, 7.29], [7.33, 8.34, 9.38], [1.84, 9.9, 9.8], [0.0, 7.21, 9.84], [3.67, 6.07, 10.3], [1.83, 9.58, 12.26], [0.0, 5.76, 12.75], [1.83, 8.45, 12.75], [1.83, 7.32, 13.23], [0.0, 5.45, 15.18], [1.83, 7.01, 15.67], [0.0, 9.7, 15.67], [3.67, 8.57, 16.15], [1.83, 6.7, 18.1], [0.0, 8.26, 18.58], [1.83, 5.57, 18.58], [1.83, 9.82, 19.07], [7.31, 7.97, 21.01], [1.8, 9.5, 21.52], [7.33, 6.82, 21.42], [3.67, 5.69, 22.06], [1.84, 9.3, 24.05], [0.06, 5.53, 24.17], [1.83, 8.13, 24.45], [1.8, 6.97, 24.82], [5.5, 1.68, 6.54], [3.67, 3.15, 6.98], [5.5, 0.52, 6.9], [5.5, 4.72, 7.29], [3.67, 2.97, 9.38], [5.5, 4.52, 9.8], [3.67, 1.83, 9.84], [0.0, 0.7, 10.3], [5.5, 4.2, 12.26], [3.67, 0.38, 12.75], [5.5, 3.07, 12.75], [5.5, 1.94, 13.23], [3.67, 0.07, 15.18], [5.5, 1.63, 15.67], [3.67, 4.32, 15.67], [7.33, 3.19, 16.15], [5.5, 1.32, 18.1], [3.67, 2.88, 18.58], [5.5, 0.19, 18.58], [5.5, 4.44, 19.07], [3.68, 2.59, 21.01], [5.49, 4.14, 21.51], [3.66, 1.44, 21.42], [7.33, 0.31, 22.06], [5.55, 3.97, 24.04], [3.61, 0.16, 24.17], [5.54, 2.8, 24.41], [5.52, 1.62, 24.73], [5.5, 7.06, 6.54], [3.67, 8.53, 6.98], [5.5, 5.9, 6.9], [5.5, 10.1, 7.29], [3.67, 8.34, 9.38], [5.5, 9.9, 9.8], [3.67, 7.21, 9.84], [0.0, 6.07, 10.3], [5.5, 9.58, 12.26], [3.67, 5.76, 12.75], [5.5, 8.45, 12.75], [5.5, 7.32, 13.23], [3.67, 5.45, 15.18], [5.5, 7.01, 15.67], [3.67, 9.7, 15.67], [7.33, 8.57, 16.15], [5.5, 6.7, 18.1], [3.67, 8.26, 18.58], [5.5, 5.57, 18.58], [5.5, 9.82, 19.07], [3.66, 7.94, 21.07], [5.51, 9.52, 21.51], [3.67, 6.81, 21.57], [0.02, 5.67, 21.83], [5.45, 9.35, 24.04], [3.64, 5.46, 24.6], [5.46, 8.18, 24.4], [5.48, 7.0, 24.72], [1.15, 6.2, 47.22], [2.53, 0.82, 47.22], [2.67, 5.25, 46.82], [1.01, 10.63, 46.82], [1.3, 7.77, 46.19], [2.39, 2.39, 46.19], [3.75, 4.02, 45.67], [7.27, 9.4, 45.67], [3.85, 10.76, 46.09], [7.17, 5.38, 46.09], [5.17, 2.6, 45.46], [5.85, 7.98, 45.45], [6.27, 0.08, 44.69], [4.75, 5.46, 44.69], [4.7, 1.07, 44.51], [6.31, 6.46, 44.5], [2.71, 8.44, 44.39], [0.98, 3.06, 44.39], [1.1, 9.33, 44.02], [2.59, 3.95, 44.02], [2.37, 6.92, 43.32], [1.31, 1.54, 43.32], [3.69, 5.36, 42.92], [7.32, 10.74, 42.92], [3.7, 9.42, 42.96], [7.31, 4.04, 42.97], [5.88, 1.55, 42.53], [5.13, 6.93, 42.53], [4.8, 4.08, 41.77], [6.22, 9.45, 41.77], [6.34, 3.07, 41.51], [4.67, 8.45, 41.51], [1.01, 6.39, 41.44], [2.67, 1.02, 41.44], [2.55, 5.39, 41.18], [1.13, 0.01, 41.18], [1.4, 7.95, 40.46], [2.29, 2.58, 40.46], [3.68, 4.11, 40.02], [0.01, 9.49, 40.02], [3.67, 0.02, 40.02], [0.01, 5.4, 40.01], [5.07, 2.57, 39.58], [5.95, 7.96, 39.57], [6.21, 0.01, 38.85], [4.8, 5.39, 38.85], [4.67, 1.02, 38.59], [6.34, 6.4, 38.59], [2.68, 8.45, 38.52], [1.01, 3.07, 38.52], [1.13, 9.45, 38.26], [2.55, 4.07, 38.26], [2.28, 6.89, 37.53], [1.39, 1.51, 37.53], [3.68, 5.35, 37.1], [0.01, 10.73, 37.1], [3.68, 9.45, 37.1], [0.01, 4.06, 37.1], [5.95, 1.51, 36.66], [5.06, 6.89, 36.66], [4.8, 4.08, 35.93], [6.22, 9.45, 35.93], [6.34, 3.07, 35.67], [4.67, 8.45, 35.67], [1.01, 6.39, 35.6], [2.67, 1.02, 35.6], [2.55, 5.39, 35.34], [1.13, 0.01, 35.34], [1.4, 7.95, 34.61], [2.29, 2.58, 34.62], [3.68, 4.11, 34.17], [0.01, 9.49, 34.17], [3.67, 0.02, 34.17], [0.01, 5.4, 34.17], [5.07, 2.57, 33.74], [5.95, 7.96, 33.73], [6.21, 0.01, 33.01], [4.8, 5.39, 33.01], [4.67, 1.02, 32.74], [6.34, 6.4, 32.74], [2.68, 8.45, 32.68], [1.01, 3.07, 32.68], [1.07, 9.37, 32.39], [2.61, 3.99, 32.39], [2.3, 6.89, 31.69], [1.38, 1.51, 31.7], [3.69, 5.33, 31.24], [7.32, 10.71, 31.24], [3.63, 9.4, 31.2], [0.05, 4.02, 31.2], [5.99, 1.53, 30.84], [5.02, 6.91, 30.84], [4.8, 3.96, 30.07], [6.22, 9.34, 30.07], [6.41, 3.04, 29.77], [4.61, 8.42, 29.77], [1.0, 6.42, 29.79], [2.68, 1.05, 29.79], [2.55, 5.4, 29.48], [1.13, 0.02, 29.48], [1.36, 7.86, 28.67], [2.32, 2.49, 28.67], [3.63, 4.0, 28.46], [0.06, 9.38, 28.45], [3.89, 10.7, 28.53], [7.13, 5.32, 28.53], [5.07, 2.44, 27.81], [5.95, 7.82, 27.81], [6.53, 10.7, 27.1], [4.49, 5.32, 27.11], [4.84, 0.76, 27.01], [6.18, 6.14, 27.01]], "relaxed_positions_A": [[1.84, 1.68, 6.54], [0.0, 3.15, 6.98], [1.84, 0.52, 6.9], [1.84, 4.72, 7.29], [7.33, 2.97, 9.38], [1.84, 4.52, 9.8], [0.0, 1.83, 9.84], [3.67, 0.7, 10.3], [1.83, 4.2, 12.26], [0.0, 0.38, 12.75], [1.83, 3.07, 12.75], [1.83, 1.94, 13.23], [0.0, 0.07, 15.18], [1.83, 1.63, 15.67], [0.0, 4.32, 15.67], [3.67, 3.19, 16.15], [1.83, 1.32, 18.1], [0.0, 2.88, 18.58], [1.83, 0.19, 18.58], [1.83, 4.44, 19.07], [7.34, 2.58, 21.05], [1.87, 4.13, 21.51], [7.33, 1.44, 21.53], [3.64, 0.29, 21.78], [1.85, 3.98, 24.0], [-0.0, 0.12, 24.56], [1.83, 2.8, 24.37], [1.84, 1.63, 24.71], [1.84, 7.06, 6.54], [0.0, 8.53, 6.98], [1.84, 5.9, 6.9], [1.84, 10.1, 7.29], [7.33, 8.34, 9.38], [1.84, 9.9, 9.8], [0.0, 7.21, 9.84], [3.67, 6.07, 10.3], [1.83, 9.58, 12.26], [0.0, 5.76, 12.75], [1.83, 8.45, 12.75], [1.83, 7.32, 13.23], [0.0, 5.45, 15.18], [1.83, 7.01, 15.67], [0.0, 9.7, 15.67], [3.67, 8.57, 16.15], [1.83, 6.7, 18.1], [0.0, 8.26, 18.58], [1.83, 5.57, 18.58], [1.83, 9.82, 19.07], [7.31, 8.0, 21.01], [1.8, 9.51, 21.51], [7.34, 6.83, 21.39], [3.67, 5.7, 22.02], [1.82, 9.36, 24.0], [0.08, 5.57, 24.13], [1.84, 8.17, 24.37], [1.83, 7.01, 24.71], [5.5, 1.68, 6.54], [3.67, 3.15, 6.98], [5.5, 0.52, 6.9], [5.5, 4.72, 7.29], [3.67, 2.97, 9.38], [5.5, 4.52, 9.8], [3.67, 1.83, 9.84], [0.0, 0.7, 10.3], [5.5, 4.2, 12.26], [3.67, 0.38, 12.75], [5.5, 3.07, 12.75], [5.5, 1.94, 13.23], [3.67, 0.07, 15.18], [5.5, 1.63, 15.67], [3.67, 4.32, 15.67], [7.33, 3.19, 16.15], [5.5, 1.32, 18.1], [3.67, 2.88, 18.58], [5.5, 0.19, 18.58], [5.5, 4.44, 19.07], [3.69, 2.62, 21.01], [5.5, 4.15, 21.5], [3.66, 1.45, 21.39], [7.33, 0.32, 22.02], [5.57, 4.02, 24.0], [3.59, 0.19, 24.13], [5.54, 2.84, 24.32], [5.49, 1.65, 24.62], [5.5, 7.06, 6.54], [3.67, 8.53, 6.98], [5.5, 5.9, 6.9], [5.5, 10.1, 7.29], [3.67, 8.34, 9.38], [5.5, 9.9, 9.8], [3.67, 7.21, 9.84], [0.0, 6.07, 10.3], [5.5, 9.58, 12.26], [3.67, 5.76, 12.75], [5.5, 8.45, 12.75], [5.5, 7.32, 13.23], [3.67, 5.45, 15.18], [5.5, 7.01, 15.67], [3.67, 9.7, 15.67], [7.33, 8.57, 16.15], [5.5, 6.7, 18.1], [3.67, 8.26, 18.58], [5.5, 5.57, 18.58], [5.5, 9.82, 19.07], [3.66, 7.96, 21.05], [5.5, 9.53, 21.5], [3.67, 6.82, 21.53], [0.03, 5.67, 21.78], [5.43, 9.4, 24.0], [3.67, 5.5, 24.56], [5.46, 8.22, 24.32], [5.51, 7.03, 24.62], [1.15, 6.19, 47.19], [2.53, 0.81, 47.19], [2.67, 5.24, 46.79], [1.01, 10.62, 46.79], [1.3, 7.76, 46.16], [2.38, 2.38, 46.16], [3.75, 4.0, 45.64], [7.26, 9.38, 45.64], [3.85, 10.74, 46.07], [7.16, 5.37, 46.06], [5.16, 2.58, 45.43], [5.85, 7.96, 45.43], [6.26, 0.06, 44.66], [4.74, 5.44, 44.66], [4.7, 1.06, 44.48], [6.31, 6.44, 44.47], [2.7, 8.42, 44.36], [0.97, 3.05, 44.36], [1.1, 9.32, 43.99], [2.58, 3.94, 43.99], [2.37, 6.91, 43.3], [1.3, 1.53, 43.3], [3.69, 5.35, 42.89], [7.32, 10.73, 42.89], [3.7, 9.41, 42.93], [7.31, 4.02, 42.94], [5.87, 1.53, 42.5], [5.13, 6.92, 42.5], [4.8, 4.06, 41.74], [6.21, 9.44, 41.75], [6.34, 3.05, 41.48], [4.67, 8.44, 41.48], [1.0, 6.38, 41.42], [2.67, 1.0, 41.42], [2.54, 5.37, 41.15], [1.13, -0.0, 41.15], [1.39, 7.94, 40.43], [2.29, 2.57, 40.43], [3.67, 4.1, 39.99], [0.0, 9.48, 39.99], [3.67, 0.01, 39.99], [0.01, 5.39, 39.98], [5.06, 2.56, 39.55], [5.95, 7.95, 39.55], [6.21, -0.0, 38.82], [4.8, 5.38, 38.82], [4.67, 1.0, 38.56], [6.34, 6.39, 38.56], [2.67, 8.44, 38.49], [1.0, 3.06, 38.5], [1.13, 9.44, 38.23], [2.55, 4.06, 38.23], [2.28, 6.88, 37.51], [1.39, 1.5, 37.5], [3.67, 5.34, 37.07], [0.0, 10.71, 37.07], [3.67, 9.43, 37.07], [0.0, 4.05, 37.07], [5.95, 1.49, 36.63], [5.06, 6.88, 36.63], [4.8, 4.06, 35.9], [6.21, 9.44, 35.9], [6.34, 3.05, 35.64], [4.67, 8.44, 35.64], [1.0, 6.38, 35.57], [2.67, 1.0, 35.57], [2.54, 5.37, 35.31], [1.13, -0.0, 35.31], [1.39, 7.94, 34.58], [2.29, 2.57, 34.59], [3.67, 4.1, 34.15], [0.0, 9.48, 34.15], [3.67, 0.01, 34.15], [0.01, 5.39, 34.14], [5.06, 2.56, 33.71], [5.95, 7.95, 33.7], [6.21, -0.0, 32.98], [4.8, 5.38, 32.98], [4.67, 1.0, 32.72], [6.34, 6.39, 32.71], [2.67, 8.44, 32.65], [1.0, 3.06, 32.65], [1.08, 9.36, 32.36], [2.6, 3.98, 32.36], [2.3, 6.89, 31.67], [1.38, 1.51, 31.67], [3.68, 5.32, 31.21], [7.32, 10.7, 31.21], [3.63, 9.39, 31.17], [0.04, 4.01, 31.17], [6.0, 1.53, 30.81], [5.01, 6.91, 30.81], [4.81, 3.95, 30.04], [6.2, 9.33, 30.04], [6.41, 3.03, 29.75], [4.6, 8.41, 29.75], [1.01, 6.42, 29.74], [2.67, 1.04, 29.74], [2.54, 5.39, 29.44], [1.13, 0.02, 29.44], [1.37, 7.85, 28.63], [2.31, 2.47, 28.63], [3.63, 3.99, 28.4], [0.04, 9.37, 28.4], [3.88, 10.7, 28.49], [7.13, 5.32, 28.49], [5.05, 2.42, 27.75], [5.96, 7.8, 27.75], [6.5, 10.7, 27.06], [4.51, 5.32, 27.06], [4.8, 0.74, 26.98], [6.2, 6.12, 26.98]], "largest_force_eV_per_A": 0.035}, "notes_on_the_results": {"warnings": ["MgTe₂O₅'s bare levels, and so the dipole, are those of its partly filled plane, and may be far from a real surface's. So may the line-up, where the crystals hardly bond."]}, "run_times": ["structure search with the learned potential PET-MAD and D3 (224 atoms): 850 s on 16 vCPUs (AMD EPYC).", "r²SCAN+rVV10 potentials and edges of a bulk crystal in our DFT code, 2 runs (4 to 32 atoms): 5 to 8 s each on 16 vCPUs (AMD EPYC).", "HSE06 band edges of a bulk crystal in our DFT code (4 atoms): 8 s on 16 vCPUs (Intel Xeon).", "HSE06 band edges of a bulk crystal in our DFT code (32 atoms): 12 s on 60 vCPUs (AMD EPYC).", "r²SCAN+rVV10 relaxation of a slab in our DFT code, 3 runs (112 to 224 atoms): 119 to 946 s each on 16 vCPUs (Intel Xeon).", "r²SCAN+rVV10 single point of a slab in our DFT code, 3 runs (112 to 224 atoms): 56 to 288 s each on 16 vCPUs (Intel Xeon)."]}